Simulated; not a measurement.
{"formula": "Ca2PdSn", "space_group": "Amm2", "property": "orbital make-up of the electronic states", "method": {"name": "r²SCAN, with Löwdin's projections of the states", "program": "our DFT code", "known_error": "In our tests on 61 crystals, our DFT code and VASP agreed within 0.05 eV on a centre and 1 point on a share nine times in ten, but another choice of orbitals often changes a share by 10 to 60% of itself, and typically moves a centre by 0.1 eV, or by 0.3 for an early metal's d and 0.7 for a metal's p."}, "notes": ["Our DFT code projects the states on free atoms' orbitals, made orthogonal by Löwdin's method, and our own script averages over energy, so counts and shares are approximate.", "A shell's centre is the mean energy of the middle 80% of its filled states, over all its element's atoms, and its marks are the means around their 10% and 90% points. Its count includes its share of the bonds, so a formally empty shell has one too.", "Energies are from the Fermi level, and states are counted down to −12 eV, or −17 for Sn 5s and Sn 5p. A shell may have gaps between its marks, so its centre is a mean and needn't be a level. Weight in a distant band can pull a mark far out, and the centre too.", "Densities of states are of both spins, and are converged to about 5%, except beside narrow peaks and in dips. Those at the Fermi level are averaged over about 0.1 eV, so beside a steep edge they take in its tail.", "The rest of the states lies in shells that aren't named, such as most elements' outer s, or in no orbital, as between the atoms. Most metals' empty p shells aren't projected on, so their neighbours' counts and shares take in part of that weight.", "The empty d shell of Ca is projected on for the shares, and not for the counts.", "The d shell of Ca is wide enough to take in part of the neighbours' states, so its weight at the Fermi level can be too high.", "These states are calculated without spin–orbit coupling, which would split Sn 5p."], "structure": {"cell": {"a": 4.383, "b": 4.708, "c": 10.747}, "sites": [["Ca", "2a", 0, 0, 0], ["Ca", "2b", 0.5, 0, 0.2845], ["Pd", "2a", 0, 0, 0.7192], ["Sn", "2b", 0.5, 0, 0.5823]], "relaxed_in": "r²SCAN", "starting_structure": "a guess, made by putting other elements into a known structure and scaling its cell"}, "values": {"filled_shells": {"Pd 4d": {"electrons_per_atom": 9.6, "centre_eV": -2.99, "lower_mark_eV": -3.6, "upper_mark_eV": -2.1}, "Sn 5s": {"electrons_per_atom": 1.7, "centre_eV": -7.36, "lower_mark_eV": -8.1, "upper_mark_eV": -2.9}, "Sn 5p": {"electrons_per_atom": 3.8, "centre_eV": -2.04, "lower_mark_eV": -3.8, "upper_mark_eV": -0.4}}, "states_at_the_fermi_level_per_eV_per_atom": 0.53, "mean_states_per_eV_per_atom_in_ranges_from_the_fermi_level": {"−1.5 to 0 eV": 0.5, "−0.3 to 0 eV": 0.56, "0 to 0.3 eV": 0.65, "0 to 1.5 eV": 0.6}, "shares_at_the_fermi_level_percent": {"Ca 3d": 35, "Sn 5p": 29, "Pd 4d": 8, "Sn 5s": 1, "the rest": 26}, "states_at_the_fermi_level_per_eV_per_atom_of_its_element": {"Ca 3d": 0.38, "Pd 4d": 0.17, "Sn 5s": 0.03, "Sn 5p": 0.62}}, "ground_state": {"method": "r²SCAN", "program": "our DFT code", "energy_above_hull_meV_per_atom": 128, "magnetic_order": "none"}, "notes_on_the_results": {"notes": ["Within 1.5 eV of the Fermi level the density of states, per eV and atom and averaged over about 0.1 eV, is highest (0.78) at +0.45 eV. Within 1.5 eV of the Fermi level it is lowest (0.38) at −1.30 eV."]}, "run_times": {"this_property": ["Our DFT code, r²SCAN single point with density of states, 2 runs (4 atoms, 8×8×8 k-mesh, 15×15×15 k-mesh for the density of states): 19 to 25 s each on 16 vCPUs (AMD EPYC).", "Of these, the runs added for the analysis of the shells (methods run: r²SCAN) used 6.7 vCPU-minutes.", "Of these, the runs added for the analysis of the Fermi level (methods run: r²SCAN) used 5.1 vCPU-minutes.", "A calculation may also rest on runs that weren't added for it."]}}